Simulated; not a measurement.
{"formula": "Cs3AgSi4", "space_group": "Pmmn", "property": "effective masses", "method": {"name": "r²SCAN without spin–orbit coupling or phonons, as the bare bands' conductivity masses, averaged over each edge's carriers at 300 K", "program": "The DFT code and BoltzTraP2 26.3.1", "known_error": "In our tests against HSE06 with spin–orbit coupling, r²SCAN's mean masses were 8% off for the electrons of 12 semiconductors and 13% off for the holes of nine, which were mostly too light."}, "notes": ["A carrier's mass is the harmonic mean over directions.", "The distance to the next band is the least at one k-point, among the states within 0.1 eV of the edge.", "Coordinates of k are in the reciprocal axes of the conventional cell.", "The remaining notes are on the crystal's structure and ground state.", "In an intermetallic compound, boride, carbide or silicide of a transition metal, the gap in r²SCAN can be too wide as well as too narrow."], "caution": "Some of these results are doubtful; see the notes after them.", "structure": {"origin_choice": 2, "cell": {"a": 7.22, "b": 12.993, "c": 6.095}, "sites": [["Cs", "2a", 0.25, 0.25, 0.0684], ["Cs", "4e", 0.25, 0.0188, 0.6529], ["Ag", "2b", 0.25, 0.75, 0.7999], ["Si", "4e", 0.25, 0.6521, 0.1688], ["Si", "4f", 0.5756, 0.25, 0.5718]], "relaxed_in": "r²SCAN", "starting_structure": "a guess, made by putting other elements into another crystal's structure, and relaxing or resizing it with learned potentials"}, "values": {"electron_mass_mₑ": 0.65, "electron_masses_by_direction_mₑ": {"along c": 0.45, "along b": 0.83, "along a": 0.84}, "electron_density_of_states_mass_mₑ": 1.1, "effective_density_of_conduction_states_at_300_K_per_cm3": 2.8e+19, "conduction_bottom_at": "zone-boundary point k = (0.5, 0.5, 0)", "distance_to_the_next_conduction_band_eV": 0.0, "hole_mass_mₑ": 0.53, "hole_masses_by_direction_mₑ": {"along c": 0.2, "along a": 1.7, "along b": 36}, "hole_density_of_states_mass_mₑ": 4.0, "effective_density_of_valence_states_at_300_K_per_cm3": 2e+20, "valence_top_at": "near k = (0.27, 0, 0)", "distance_to_the_next_valence_band_eV": 0.0}, "ground_state": {"method": "r²SCAN", "program": "dft", "energy_above_hull_meV_per_atom": 0, "magnetic_order": "none"}, "notes_on_the_results": {"notes": ["Two bands meet at the conduction bottom, to within 5 meV.", "HSE06 puts the valence top at zone-boundary point k = (0.5, 0.5, 0.5), so the holes' masses may differ from these."]}, "run_times": {"this_property": ["r²SCAN single point with band energies, 6 runs (16 atoms, 18 k-points): from 9 s (bands at 27 k-points) to 38 s (bands at 320 k-points) on 16 vCPUs (AMD EPYC), summing to 2.4 min.", "r²SCAN single point with band energies (16 atoms, 18 k-points, bands at 1 k-point): 14 s on 4 vCPUs (AMD EPYC).", "BoltzTraP2, band interpolation and Boltzmann transport (16 atoms, 10 bands, 654 irreducible k-points): 10 s on 4 vCPUs (Intel Xeon).", "Together these used 40 vCPU-minutes."]}}